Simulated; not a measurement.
{"material": "Fm-3m ThP(100) on P4/nmm BaHBr(001)", "family": "metals on semiconductors and insulators", "design": {"substrate": "BaHBr", "film": "ThP", "fit": 1}, "method": "One abrupt interface between two stoichiometric slabs in vacuum, at 0 K, with the film strained to the substrate. Indices are on the axes of each space group's standard setting. Each crystal was relaxed beforehand in r²SCAN+rVV10 in VASP. The learned potential PET-MAD ranked its faces and endings, and with D3 chose the arrangement, and but for magnetic metals and some other magnets set the film's thinning and inner displacements and each slab's far face, which DFT holds as they are. r²SCAN+rVV10 in our DFT code (PAW, 480 eV, dipole correction) relaxed up to 6 Å on each side of the interface, and the same atoms of each slab alone, for up to three pairs of endings. The values are those of the pair with the highest work of separation less the cost of its two cuts, which is the potential's less what the bare slabs gain in DFT. Band edges are those of the unstrained bulk crystals in HSE06, plus any spin–orbit shift from r²SCAN in VASP, lined up by the atoms' potentials in each slab's middle, and followed to the interface along any field there.", "check_against_measurements": {"summary": "The barriers were compared with published measurements on 249 pairs, whatever face was measured and with a pair's two barriers related by its measured gap, and were 0.45 eV off for electrons and 0.53 for holes (root mean square), with the largest misses on wide gaps. Their differences between two substrates under one metal beat predicting none, though for electrons only narrowly without the gaps of over 5 eV, but those between two metals on one substrate didn't: they were 0.44 eV off against 0.38, though 70% of those measured at 0.2 eV or more had the right sign. The works were compared with those of 62 pairs, mostly from liquid drops on ceramics or glass and then raised by 28% (the median by which the solid metals' calculated surface energies exceed their liquids' measured surface tensions), and were 0.76 J/m² too high on average, most of all on nitrides, SiC and diamond, and their differences were worse than predicting none (1.04 against 0.54 J/m²). The dipole is unchecked. Where two metals' barriers were calculated to differ by 0.65 eV or more, the measured difference was typically a third of that, so a ranking of metals is the calculation's, and may not hold in real contacts. The 25 electron barriers that were calculated at 0.6 eV or less, with 1.5 eV or more for holes, were 0.5 eV too low on average. About a fifth of the library was added after this comparison: most of its magnets, ordered alloys and semimetals, every crystal of over 24 atoms, and those with Pr, Nd or a noble gas. Eleven electron barriers with those metals, seven of them Cr's, were then 0.77 eV off, or 0.43 without Cr on BN, which was 2.2 eV too low. Three more were stopped unfinished.", "properties": {"electron barrier": {"bar": "missed, with an error in a change of substrate of 0.63 eV, against a bar of 0.40 and 1.31 for predicting no change", "least_change_taken_as_resolved": "0.65 eV"}, "hole barrier": {"bar": "missed, with an error in a change of substrate of 0.80 eV, against a bar of 0.40 and 1.71 for predicting no change", "least_change_taken_as_resolved": "0.8 eV"}}, "failed": {"a barrier's change between two metals on one substrate": "an error of 0.44 eV, against a bar of 0.40 and 0.38 for predicting no change", "work of separation": "an error in a change of 1.04 J/m², against a bar of 0.45 and 0.54 for predicting no change"}}, "known_limit": "Against measurements of liquid metals on crystals with a gap, this method's works of separation did worse than predicting no change. They are those of ideal, clean faces, and can be many times the measured ones, above all on diamond, SiC and nitrides.", "warnings": ["Nothing tests how far the two crystals would react in time, or whether this interface could be grown. Other faces, endings or oxygen contents can give very different values."], "substrate": {"formula": "BaHBr", "space_group": "P4/nmm", "lattice_lengths_A": [4.518, 4.518, 7.338], "face": "(001)", "cells_in_the_ending": 1, "outer_planes_before_relaxing": "Br, Ba at 1.1 Å, H₂ at 2.5 Å", "on_the_relaxed_bare_face": "each element's outermost atom lies at a depth of 0.0 Å for Br, 1.2 Å for Ba and 2.6 Å for H", "hse06_gap_eV": 4.08, "r2scan_rvv10_gap_without_spin_orbit_coupling_eV": 3.44, "spin_orbit_coupling_included": true, "bare_ionisation_energy_eV": 6.38, "bare_electron_affinity_eV": 2.3}, "film": {"formula": "ThP", "space_group": "Fm-3m", "lattice_lengths_A": [5.854, 5.854, 5.854], "face": "(100)", "cells_in_the_ending": 1, "outer_planes_before_relaxing": "ThP, ThP at 2.9 Å", "on_the_relaxed_bare_face": "each element's outermost atom lies at a depth of 0.0 Å for P and 0.2 Å for Th", "note": "The lattice lengths are the unstrained crystal's, and the bare levels the strained film's.", "bare_work_function_eV": 2.88}, "fit": "5 cells of ThP(100) on 4 of BaHBr(001), with [031] along [100], in 81.6 Å² and 112 atoms; the film is strained by −2.4% and −2.4% in the plane and +0.6% along its normal", "values": {"electron_barrier_eV": 0.62, "hole_barrier_eV": 3.46, "work_of_separation_J_per_m2": 0.39, "shortest_distance_across_A": 3.41, "interface_dipole_eV": -0.04}, "standard_errors": {}, "definitions": {"electron_barrier_eV": "The substrate's conduction edge less the Fermi level.", "hole_barrier_eV": "The Fermi level less the substrate's valence edge.", "work_of_separation_J_per_m2": "The energy to part the interface into two relaxed slabs, with the film still strained.", "shortest_distance_across_A": "The shortest distance between an atom of the substrate and one of the film.", "interface_dipole_eV": "How far joining raises the film's levels against the substrate's, from where a common vacuum level puts them."}, "search": ["the learned potential PET-MAD, with D3's dispersion, relaxed 32 placings, and has a work of separation of 0.38 J/m² for this one", "BaHBr ends, before relaxing and in one cell of its face, in Br, Ba at 1.1 Å, H₂ at 2.5 Å", "ThP ends, before relaxing and in one cell of its face, in ThP, ThP at 2.9 Å"], "other_endings": [], "bonding": "shortest distance across 3.41 Å (Th–Br, the film's atom first); contacts within 1.17 times their covalent radii and 0.7 Å of both atoms' shortest: Th–Br 4.9 per nm² at 3.41–3.42 Å, Th–Ba 1.2 per nm² at 4.45 Å", "structure": {"cell_A": [[9.036, 0.0, 0.0], [0.0, 9.036, 0.0], [0.0, 0.0, 44.8]], "symbols": "Br Ba H H Ba Br Br Ba H H Ba Br Br Ba H H Ba Br Br Ba H H Ba Br Br Ba H H Ba Br Br Ba H H Ba Br Br Ba H H Ba Br Br Ba H H Ba Br Br Ba H H Ba Br Br Ba H H Ba Br Br Ba H H Ba Br Br Ba H H Ba Br Th P Th P Th P Th P Th P Th P Th P Th P Th P Th P Th P Th P Th P Th P Th P Th P Th P Th P Th P Th P", "substrate_atoms": 72, "positions_from_the_learned_potential_A": [[2.26, 0.0, 6.55], [0.0, 2.26, 7.73], [0.0, 9.04, 9.14], [2.25, 2.26, 9.14], [2.25, 0.0, 10.55], [0.0, 2.26, 11.64], [2.26, 0.0, 13.93], [0.0, 2.26, 15.03], [0.0, 0.0, 16.45], [2.26, 2.26, 16.45], [2.26, 0.0, 17.88], [0.0, 2.26, 18.98], [2.26, 0.0, 21.27], [9.01, 2.27, 22.31], [9.02, 0.04, 23.76], [2.22, 2.27, 23.77], [2.26, 0.0, 25.1], [8.85, 2.37, 26.26], [2.26, 4.52, 6.55], [0.0, 6.78, 7.73], [0.0, 4.52, 9.14], [2.25, 6.78, 9.14], [2.25, 4.52, 10.55], [0.0, 6.78, 11.64], [2.26, 4.52, 13.93], [0.0, 6.78, 15.03], [0.0, 4.52, 16.45], [2.26, 6.78, 16.45], [2.26, 4.52, 17.88], [0.0, 6.78, 18.98], [2.26, 4.52, 21.27], [0.01, 6.8, 22.31], [0.02, 4.55, 23.76], [2.3, 6.76, 23.77], [2.26, 4.52, 25.14], [0.11, 6.95, 26.25], [6.78, 0.0, 6.55], [4.52, 2.26, 7.73], [4.52, 9.04, 9.14], [6.77, 2.26, 9.14], [6.77, 0.0, 10.55], [4.52, 2.26, 11.64], [6.78, 0.0, 13.93], [4.52, 2.26, 15.03], [4.52, 0.0, 16.45], [6.78, 2.26, 16.45], [6.78, 0.0, 17.88], [4.52, 2.26, 18.98], [6.78, 0.0, 21.27], [4.51, 2.24, 22.31], [4.53, 8.99, 23.76], [6.74, 2.24, 23.75], [6.78, 9.03, 25.23], [4.41, 2.07, 26.25], [6.78, 4.52, 6.55], [4.52, 6.78, 7.73], [4.52, 4.52, 9.14], [6.77, 6.78, 9.14], [6.77, 4.52, 10.55], [4.52, 6.78, 11.64], [6.78, 4.52, 13.93], [4.52, 6.78, 15.03], [4.52, 4.52, 16.45], [6.78, 6.78, 16.45], [6.78, 4.52, 17.88], [4.52, 6.78, 18.98], [6.78, 4.52, 21.27], [4.54, 6.77, 22.31], [4.5, 4.48, 23.76], [6.81, 6.79, 23.76], [6.78, 4.52, 25.08], [4.71, 6.66, 26.26], [1.35, 1.79, 38.04], [2.26, 4.5, 38.25], [2.26, 4.51, 35.22], [1.35, 1.8, 35.24], [1.35, 1.79, 32.33], [2.25, 4.51, 32.34], [2.26, 4.5, 29.6], [1.39, 1.77, 29.36], [3.16, 7.21, 38.04], [4.07, 0.89, 38.25], [4.06, 0.89, 35.22], [3.16, 7.22, 35.24], [3.16, 7.23, 32.33], [4.07, 0.9, 32.28], [4.08, 0.93, 29.44], [3.13, 7.24, 29.37], [6.78, 9.02, 38.04], [7.68, 2.7, 38.25], [7.68, 2.7, 35.22], [6.77, 9.03, 35.24], [6.78, 9.02, 32.28], [7.68, 2.69, 32.27], [7.72, 2.68, 29.43], [6.78, 9.02, 29.22], [8.58, 5.41, 38.04], [0.45, 8.12, 38.25], [0.45, 8.12, 35.22], [8.58, 5.41, 35.24], [8.57, 5.41, 32.33], [0.44, 8.12, 32.28], [0.43, 8.07, 29.44], [8.56, 5.37, 29.37], [4.97, 3.6, 38.04], [5.87, 6.31, 38.25], [5.87, 6.32, 35.22], [4.96, 3.6, 35.24], [4.98, 3.61, 32.32], [5.86, 6.32, 32.27], [5.83, 6.33, 29.43], [4.99, 3.64, 29.36]], "relaxed_positions_A": [[2.26, 0.0, 6.55], [0.0, 2.26, 7.73], [0.0, 9.04, 9.14], [2.25, 2.26, 9.14], [2.25, 0.0, 10.55], [0.0, 2.26, 11.64], [2.26, 0.0, 13.93], [0.0, 2.26, 15.03], [0.0, 0.0, 16.45], [2.26, 2.26, 16.45], [2.26, 0.0, 17.88], [0.0, 2.26, 18.98], [2.26, 0.0, 21.27], [9.01, 2.27, 22.36], [9.03, 0.04, 23.78], [2.22, 2.27, 23.78], [2.26, -0.0, 25.16], [8.89, 2.36, 26.25], [2.26, 4.52, 6.55], [0.0, 6.78, 7.73], [0.0, 4.52, 9.14], [2.25, 6.78, 9.14], [2.25, 4.52, 10.55], [0.0, 6.78, 11.64], [2.26, 4.52, 13.93], [0.0, 6.78, 15.03], [0.0, 4.52, 16.45], [2.26, 6.78, 16.45], [2.26, 4.52, 17.88], [0.0, 6.78, 18.98], [2.26, 4.52, 21.27], [0.01, 6.8, 22.36], [0.01, 4.56, 23.78], [2.3, 6.76, 23.78], [2.26, 4.52, 25.15], [0.1, 6.92, 26.25], [6.78, 0.0, 6.55], [4.52, 2.26, 7.73], [4.52, 9.04, 9.14], [6.77, 2.26, 9.14], [6.77, 0.0, 10.55], [4.52, 2.26, 11.64], [6.78, 0.0, 13.93], [4.52, 2.26, 15.03], [4.52, 0.0, 16.45], [6.78, 2.26, 16.45], [6.78, 0.0, 17.88], [4.52, 2.26, 18.98], [6.78, 0.0, 21.27], [4.51, 2.23, 22.36], [4.53, 8.99, 23.78], [6.73, 2.25, 23.78], [6.78, 9.03, 25.3], [4.41, 2.11, 26.24], [6.78, 4.52, 6.55], [4.52, 6.78, 7.73], [4.52, 4.52, 9.14], [6.77, 6.78, 9.14], [6.77, 4.52, 10.55], [4.52, 6.78, 11.64], [6.78, 4.52, 13.93], [4.52, 6.78, 15.03], [4.52, 4.52, 16.45], [6.78, 6.78, 16.45], [6.78, 4.52, 17.88], [4.52, 6.78, 18.98], [6.78, 4.52, 21.27], [4.55, 6.77, 22.36], [4.5, 4.47, 23.78], [6.82, 6.78, 23.78], [6.78, 4.52, 25.16], [4.67, 6.67, 26.25], [1.36, 1.79, 38.08], [2.26, 4.5, 38.29], [2.26, 4.51, 35.26], [1.35, 1.8, 35.27], [1.35, 1.78, 32.34], [2.26, 4.51, 32.38], [2.26, 4.51, 29.6], [1.39, 1.78, 29.35], [3.16, 7.21, 38.08], [4.07, 0.89, 38.29], [4.07, 0.89, 35.26], [3.16, 7.22, 35.27], [3.16, 7.23, 32.34], [4.07, 0.9, 32.31], [4.08, 0.94, 29.44], [3.13, 7.24, 29.35], [6.78, 9.02, 38.08], [7.68, 2.7, 38.29], [7.68, 2.7, 35.26], [6.77, 9.02, 35.27], [6.78, 9.03, 32.27], [7.68, 2.69, 32.31], [7.72, 2.68, 29.44], [6.78, 9.03, 29.12], [8.59, 5.4, 38.08], [0.45, 8.12, 38.29], [0.45, 8.12, 35.26], [8.58, 5.41, 35.27], [8.57, 5.41, 32.34], [0.44, 8.12, 32.31], [0.43, 8.08, 29.44], [8.56, 5.38, 29.35], [4.97, 3.6, 38.08], [5.88, 6.31, 38.29], [5.87, 6.31, 35.26], [4.97, 3.6, 35.27], [4.98, 3.6, 32.34], [5.87, 6.32, 32.31], [5.83, 6.33, 29.44], [4.99, 3.64, 29.35]], "largest_force_eV_per_A": 0.02}, "run_times": ["structure search with the learned potential PET-MAD and D3 (112 atoms): 84 s on 16 vCPUs (AMD EPYC).", "r²SCAN+rVV10 potentials and edges of a bulk crystal in our DFT code (6 atoms): 4 s on 16 vCPUs (AMD EPYC).", "HSE06 band edges of a bulk crystal in our DFT code (6 atoms): 5 s on 16 vCPUs (AMD EPYC).", "r²SCAN+rVV10 relaxation of a slab in our DFT code, 3 runs (40 to 112 atoms): 31 to 235 s each on 16 vCPUs (Intel Xeon).", "r²SCAN+rVV10 single point of a slab in our DFT code, 3 runs (40 to 112 atoms): 58 to 238 s each on 16 vCPUs (Intel Xeon)."]}